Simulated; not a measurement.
{"material": "Fm-3m MgS(100) on F-43m TiNiSn(100)", "family": "junctions of semiconductors and insulators", "design": {"substrate": "TiNiSn", "film": "MgS", "fit": 1}, "method": "One abrupt interface between two stoichiometric slabs in vacuum, at 0 K, with the film strained to the substrate. Indices are on the axes of each space group's standard setting. Each crystal was relaxed beforehand in r²SCAN+rVV10 in VASP. The learned potential PET-MAD ranked its faces and endings, and with D3 chose the arrangement, and but for magnetic metals and some other magnets set the film's thinning and inner displacements and each slab's far face, which DFT holds as they are. r²SCAN+rVV10 in our DFT code (PAW, 480 eV, dipole correction) relaxed up to 6 Å on each side of the interface, and the same atoms of each slab alone, for up to three pairs of endings. The values are those of the pair with the highest work of separation less the cost of its two cuts, which is the potential's less what the bare slabs gain in DFT. Band edges are those of the unstrained bulk crystals in HSE06, plus any spin–orbit shift from r²SCAN in VASP, lined up by the atoms' potentials in each slab's middle, and followed to the interface along any field there.", "check_against_measurements": {"summary": "The valence offsets were compared with published measurements on 103 pairs, whatever face was measured, and the conduction offsets on 40, many of them derived from measured gaps. They were 0.91 and 0.93 eV off (root mean square). Half of the valence offsets were within 0.38 eV, but 19 missed by over 1 eV, and the worst by 3.9 eV. Sorted afterwards, those with a face that is said to be made neutral by a partly filled plane, or with a warning of a field, did no better than predicting no change, and those with a gap of over 6 eV were about 1.2 eV off. The work and the dipole are unchecked. About a fifth of the library was added after this comparison: most of its magnets, ordered alloys and semimetals, every crystal of over 24 atoms, and those with Pr, Nd or a noble gas.", "properties": {"valence offset": {"bar": "missed, with a mean error in a change of 0.92 eV, against a bar of 0.35 and 1.76 for predicting no change", "least_change_taken_as_resolved": "0.95 eV"}, "conduction offset": {"bar": "missed, with a mean error in a change of 0.70 eV, against a bar of 0.35 and 1.42 for predicting no change", "least_change_taken_as_resolved": "0.95 eV"}}}, "known_limit": "Our DFT code often warns that a k-mesh, which is shifted off Γ, lacks the crystal's symmetry. For 107 bulk crystals with that warning, the HSE06 gaps were within 0.1 eV of VASP's. Its effect on the slabs is untested.", "warnings": ["Nothing tests how far the two crystals would react in time, or whether this interface could be grown. Other faces, endings or oxygen contents can give very different values."], "caution": "Some of these results are doubtful; see the notes after them.", "substrate": {"formula": "TiNiSn", "space_group": "F-43m", "lattice_lengths_A": [5.893, 5.893, 5.893], "face": "(100)", "cells_in_the_ending": 2, "outer_planes_before_relaxing": "Ni, Ti₂Sn₂ at 1.5 Å, Ni₂ at 2.9 Å", "on_the_relaxed_bare_face": "each element's outermost atom lies at a depth of 0.0 Å for Ni, 1.1 Å for Sn and 1.3 Å for Ti", "hse06_gap_eV": 0.6, "r2scan_rvv10_gap_without_spin_orbit_coupling_eV": 0.54, "spin_orbit_coupling_included": true, "bare_ionisation_energy_eV": 4.63, "bare_electron_affinity_eV": 4.03}, "film": {"formula": "MgS", "space_group": "Fm-3m", "lattice_lengths_A": [5.18, 5.18, 5.18], "face": "(100)", "cells_in_the_ending": 1, "outer_planes_before_relaxing": "MgS, MgS at 2.6 Å", "on_the_relaxed_bare_face": "each element's outermost atom lies at a depth of 0.0 Å for S and 0.2 Å for Mg", "note": "The lattice lengths are the unstrained crystal's, and the bare levels the strained film's.", "hse06_gap_eV": 3.83, "r2scan_rvv10_gap_without_spin_orbit_coupling_eV": 3.46, "spin_orbit_coupling_included": false, "bare_ionisation_energy_eV": 5.98, "bare_electron_affinity_eV": 2.15}, "fit": "5 cells of MgS(100) on 4 of TiNiSn(100), with [031] along [01-1], in 69.5 Å² and 166 atoms; the film is strained by +1.8% and +1.8% in the plane and −0.8% along its normal", "values": {"valence_offset_eV": -2.22, "conduction_offset_eV": 1.02, "work_of_separation_J_per_m2": 1.22, "shortest_distance_across_A": 2.32, "interface_dipole_eV": -0.87, "alignment": "straddling (type I), with the lower conduction edge in TiNiSn and the higher valence edge in TiNiSn"}, "standard_errors": {}, "definitions": {"valence_offset_eV": "The film's valence edge less the substrate's.", "conduction_offset_eV": "The film's conduction edge less the substrate's.", "work_of_separation_J_per_m2": "The energy to part the interface into two relaxed slabs, with the film still strained.", "shortest_distance_across_A": "The shortest distance between an atom of the substrate and one of the film.", "interface_dipole_eV": "How far joining raises the film's levels against the substrate's, from where a common vacuum level puts them."}, "search": ["the learned potential PET-MAD, with D3's dispersion, relaxed 32 placings, and has a work of separation of 1.26 J/m² for this one", "TiNiSn(100) is made neutral by a partly filled outer plane, and ends, before relaxing and in 2 cells of its face, in Ni, Ti₂Sn₂ at 1.5 Å, Ni₂ at 2.9 Å", "MgS ends, before relaxing and in one cell of its face, in MgS, MgS at 2.6 Å"], "other_endings": [], "bonding": "shortest distance across 2.32 Å (S–Ni, the film's atom first); contacts within 1.17 times their covalent radii and 0.7 Å of both atoms' shortest: S–Ni 5.8 per nm² at 2.32–2.37 Å, Mg–Ni 5.8 per nm² at 2.58–2.63 Å, S–Ti 2.9 per nm² at 2.83 Å, Mg–Sn 2.9 per nm² at 3.17–3.18 Å, Mg–Ti 2.9 per nm² at 3.46 Å", "structure": {"cell_A": [[0.0, 8.334, 0.0], [-8.334, 0.0, 0.0], [0.0, 0.0, 53.76]], "symbols": "Ni Ti Sn Ti Sn Ni Ni Ti Sn Ti Sn Ni Ni Ti Sn Ti Sn Ni Ni Ti Sn Ti Sn Ni Ni Ti Sn Ti Sn Ni Ni Ti Sn Ti Sn Ni Ni Ti Sn Ti Sn Ni Ni Ti Sn Ti Sn Ni Ni Ti Sn Ti Sn Ni Ni Ti Sn Ti Sn Ni Ni Ti Sn Ti Sn Ni Ni Ti Sn Ti Sn Ni Ni Ti Sn Ti Sn Ni Ni Ti Sn Ti Sn Ni Ni Ti Sn Ti Sn Ni Ni Ti Sn Ti Sn Ni Mg S Mg S Mg S Mg S Mg S Mg S Mg S Mg S Mg S Mg S Mg S Mg S Mg S Mg S Mg S Mg S Mg S Mg S Mg S Mg S Mg S Mg S Mg S Mg S Mg S Mg S Mg S Mg S Mg S Mg S Mg S Mg S Mg S Mg S Mg S", "substrate_atoms": 96, "positions_from_the_learned_potential_A": [[-8.33, 6.25, 6.72], [-1.96, 6.26, 8.06], [-0.0, 3.99, 7.8], [-2.21, 2.09, 8.06], [-4.17, 4.35, 7.8], [-2.08, 4.17, 9.4], [-6.25, 4.17, 9.4], [-4.17, 4.17, 10.85], [-6.25, 6.25, 10.91], [-8.33, 4.16, 10.85], [-6.25, 2.08, 10.91], [0.0, 6.25, 12.35], [0.0, 2.08, 12.35], [-2.08, 6.25, 13.82], [0.0, 4.17, 13.82], [-2.08, 2.08, 13.82], [0.0, 0.0, 13.82], [-2.08, 4.17, 15.29], [-6.25, 4.17, 15.29], [-4.17, 4.17, 16.77], [-2.08, 2.08, 16.77], [0.0, 4.17, 16.77], [-6.25, 2.08, 16.77], [0.0, 6.25, 18.24], [0.0, 2.08, 18.24], [-2.08, 6.25, 19.71], [0.0, 4.17, 19.71], [-2.08, 2.08, 19.71], [0.0, 0.0, 19.71], [-2.08, 4.17, 21.19], [-6.25, 4.17, 21.19], [-4.17, 4.17, 22.66], [-2.08, 2.08, 22.66], [0.0, 4.17, 22.66], [-6.25, 2.08, 22.66], [0.0, 6.25, 24.13], [0.0, 2.08, 24.13], [-2.08, 6.24, 25.58], [-0.0, 4.17, 25.61], [-2.08, 2.07, 25.59], [-0.0, 8.33, 25.61], [-2.09, 4.15, 27.08], [-6.26, 4.21, 27.07], [-8.3, 8.33, 28.6], [-2.14, 2.05, 28.54], [-0.05, 4.19, 28.6], [-6.22, 2.13, 28.54], [-0.01, 2.09, 29.98], [-4.17, 2.08, 6.72], [-6.12, 2.09, 8.06], [-4.17, 8.15, 7.8], [-6.38, 6.25, 8.06], [-0.0, 0.18, 7.8], [-6.25, 8.33, 9.4], [-2.08, 8.33, 9.4], [-8.33, 0.0, 10.85], [-2.09, 2.08, 10.91], [-4.17, 8.33, 10.85], [-2.08, 6.25, 10.91], [-4.17, 2.08, 12.35], [-4.17, 6.25, 12.35], [-6.25, 2.08, 13.82], [-4.17, 0.0, 13.82], [-6.25, 6.25, 13.82], [-4.17, 4.17, 13.82], [-6.25, 0.0, 15.29], [-2.08, 0.0, 15.29], [0.0, 0.0, 16.77], [-6.25, 6.25, 16.77], [-4.17, 0.0, 16.77], [-2.08, 6.25, 16.77], [-4.17, 2.08, 18.24], [-4.17, 6.25, 18.24], [-6.25, 2.08, 19.71], [-4.17, 0.0, 19.71], [-6.25, 6.25, 19.71], [-4.17, 4.17, 19.71], [-6.25, 0.0, 21.19], [-2.08, 0.0, 21.19], [0.0, 0.0, 22.66], [-6.25, 6.25, 22.66], [-4.17, 0.0, 22.66], [-2.08, 6.25, 22.66], [-4.17, 2.08, 24.13], [-4.17, 6.25, 24.13], [-6.26, 2.1, 25.59], [-4.17, 8.33, 25.59], [-6.26, 6.26, 25.58], [-4.17, 4.17, 25.59], [-6.25, 0.02, 27.08], [-2.08, 8.3, 27.07], [-4.19, 4.12, 28.46], [-6.29, 6.28, 28.55], [-4.16, 0.05, 28.46], [-2.06, 6.24, 28.55], [-4.18, 6.26, 30.02], [-5.01, 7.93, 46.87], [-7.51, 0.42, 47.04], [-7.51, 0.42, 44.45], [-6.68, 2.92, 44.38], [-1.68, 1.26, 41.84], [-7.51, 0.43, 41.84], [-7.51, 0.43, 39.27], [-0.01, 6.26, 39.27], [-1.68, 1.26, 36.7], [-7.51, 0.43, 36.7], [-7.57, 0.41, 34.17], [-1.65, 1.27, 34.09], [-1.85, 1.13, 31.6], [-7.65, 0.35, 31.33], [-1.68, 1.26, 46.87], [-4.18, 2.09, 47.04], [-4.18, 2.09, 44.45], [-3.35, 4.59, 44.38], [-6.68, 2.93, 41.84], [-4.18, 2.09, 41.84], [-4.18, 2.09, 39.27], [-5.01, 7.93, 39.27], [-6.68, 2.93, 36.7], [-4.18, 2.09, 36.7], [-4.18, 2.09, 34.17], [-6.7, 2.91, 34.09], [-6.5, 3.04, 31.6], [-4.18, 2.09, 31.64], [-3.34, 4.59, 46.87], [-5.85, 5.42, 47.04], [-5.84, 5.43, 44.45], [-5.01, 7.92, 44.38], [-0.01, 6.26, 41.84], [-5.84, 5.43, 41.84], [-5.84, 5.43, 39.27], [-6.68, 2.93, 39.27], [-0.01, 6.26, 36.7], [-5.84, 5.43, 36.7], [-5.82, 5.44, 34.16], [-0.01, 6.26, 34.01], [-0.02, 6.26, 31.36], [-5.71, 5.43, 31.6], [-0.01, 6.26, 46.87], [-2.51, 7.09, 47.04], [-2.51, 7.09, 44.45], [-1.68, 1.26, 44.38], [-5.01, 7.93, 41.84], [-2.51, 7.09, 41.84], [-2.51, 7.09, 39.27], [-3.34, 4.59, 39.27], [-5.01, 7.93, 36.7], [-2.51, 7.09, 36.7], [-2.53, 7.07, 34.16], [-5.07, 7.94, 34.15], [-5.16, 8.04, 31.68], [-2.64, 7.08, 31.6], [-6.68, 2.93, 46.87], [-0.84, 3.76, 47.04], [-0.84, 3.76, 44.45], [-0.01, 6.26, 44.38], [-3.34, 4.59, 41.84], [-0.84, 3.76, 41.84], [-0.84, 3.76, 39.27], [-1.68, 1.26, 39.27], [-3.34, 4.59, 36.7], [-0.84, 3.76, 36.7], [-0.79, 3.77, 34.17], [-3.28, 4.57, 34.15], [-3.2, 4.48, 31.69], [-0.7, 3.83, 31.33]], "relaxed_positions_A": [[-8.33, 6.25, 6.72], [-1.96, 6.26, 8.06], [-0.0, 3.99, 7.8], [-2.21, 2.09, 8.06], [-4.17, 4.35, 7.8], [-2.08, 4.17, 9.4], [-6.25, 4.17, 9.4], [-4.17, 4.17, 10.85], [-6.25, 6.25, 10.91], [-8.33, 4.16, 10.85], [-6.25, 2.08, 10.91], [0.0, 6.25, 12.35], [0.0, 2.08, 12.35], [-2.08, 6.25, 13.82], [0.0, 4.17, 13.82], [-2.08, 2.08, 13.82], [0.0, 0.0, 13.82], [-2.08, 4.17, 15.29], [-6.25, 4.17, 15.29], [-4.17, 4.17, 16.77], [-2.08, 2.08, 16.77], [0.0, 4.17, 16.77], [-6.25, 2.08, 16.77], [0.0, 6.25, 18.24], [0.0, 2.08, 18.24], [-2.08, 6.25, 19.71], [0.0, 4.17, 19.71], [-2.08, 2.08, 19.71], [0.0, 0.0, 19.71], [-2.08, 4.17, 21.19], [-6.25, 4.17, 21.19], [-4.17, 4.17, 22.66], [-2.08, 2.08, 22.66], [0.0, 4.17, 22.66], [-6.25, 2.08, 22.66], [0.0, 6.25, 24.13], [0.0, 2.08, 24.13], [-2.09, 6.24, 25.59], [-0.01, 4.17, 25.62], [-2.07, 2.07, 25.59], [0.0, 8.33, 25.62], [-2.1, 4.14, 27.07], [-6.27, 4.21, 27.07], [-8.3, 8.32, 28.62], [-2.13, 2.04, 28.55], [-0.04, 4.19, 28.62], [-6.21, 2.13, 28.55], [-0.0, 2.09, 29.97], [-4.17, 2.08, 6.72], [-6.12, 2.09, 8.06], [-4.17, 8.15, 7.8], [-6.38, 6.25, 8.06], [-0.0, 0.18, 7.8], [-6.25, 8.33, 9.4], [-2.08, 8.33, 9.4], [-8.33, 0.0, 10.85], [-2.09, 2.08, 10.91], [-4.17, 8.33, 10.85], [-2.08, 6.25, 10.91], [-4.17, 2.08, 12.35], [-4.17, 6.25, 12.35], [-6.25, 2.08, 13.82], [-4.17, 0.0, 13.82], [-6.25, 6.25, 13.82], [-4.17, 4.17, 13.82], [-6.25, 0.0, 15.29], [-2.08, 0.0, 15.29], [0.0, 0.0, 16.77], [-6.25, 6.25, 16.77], [-4.17, 0.0, 16.77], [-2.08, 6.25, 16.77], [-4.17, 2.08, 18.24], [-4.17, 6.25, 18.24], [-6.25, 2.08, 19.71], [-4.17, 0.0, 19.71], [-6.25, 6.25, 19.71], [-4.17, 4.17, 19.71], [-6.25, 0.0, 21.19], [-2.08, 0.0, 21.19], [0.0, 0.0, 22.66], [-6.25, 6.25, 22.66], [-4.17, 0.0, 22.66], [-2.08, 6.25, 22.66], [-4.17, 2.08, 24.13], [-4.17, 6.25, 24.13], [-6.27, 2.1, 25.59], [-4.16, 8.34, 25.6], [-6.25, 6.27, 25.59], [-4.18, 4.17, 25.6], [-6.24, 0.02, 27.07], [-2.07, 8.29, 27.07], [-4.17, 4.12, 28.49], [-6.27, 6.29, 28.57], [-4.17, 0.05, 28.49], [-2.07, 6.21, 28.57], [-4.17, 6.25, 30.03], [-5.01, 7.92, 46.86], [-7.51, 0.42, 47.04], [-7.51, 0.42, 44.44], [-6.67, 2.92, 44.37], [-1.67, 1.25, 41.83], [-7.51, 0.42, 41.83], [-7.51, 0.42, 39.26], [-0.01, 6.25, 39.26], [-1.67, 1.25, 36.69], [-7.51, 0.42, 36.69], [-7.56, 0.41, 34.11], [-1.65, 1.27, 34.11], [-1.85, 1.13, 31.57], [-7.65, 0.35, 31.35], [-1.67, 1.25, 46.86], [-4.17, 2.08, 47.04], [-4.17, 2.09, 44.44], [-3.34, 4.58, 44.37], [-6.67, 2.92, 41.83], [-4.17, 2.09, 41.83], [-4.17, 2.09, 39.26], [-5.01, 7.92, 39.26], [-6.67, 2.92, 36.69], [-4.17, 2.09, 36.69], [-4.17, 2.09, 34.16], [-6.7, 2.9, 34.11], [-6.5, 3.04, 31.58], [-4.17, 2.09, 31.66], [-3.34, 4.59, 46.86], [-5.84, 5.42, 47.04], [-5.84, 5.42, 44.44], [-5.01, 7.92, 44.37], [-0.01, 6.25, 41.83], [-5.84, 5.42, 41.83], [-5.84, 5.42, 39.26], [-6.67, 2.92, 39.26], [-0.01, 6.25, 36.69], [-5.84, 5.42, 36.69], [-5.81, 5.43, 34.12], [-0.01, 6.25, 34.06], [-0.01, 6.25, 31.39], [-5.74, 5.41, 31.6], [-0.01, 6.25, 46.86], [-2.51, 7.08, 47.04], [-2.5, 7.09, 44.44], [-1.67, 1.25, 44.37], [-5.01, 7.92, 41.83], [-2.51, 7.09, 41.83], [-2.51, 7.09, 39.26], [-3.34, 4.59, 39.26], [-5.01, 7.92, 36.69], [-2.51, 7.09, 36.69], [-2.53, 7.08, 34.12], [-5.07, 7.94, 34.14], [-5.16, 8.03, 31.62], [-2.61, 7.09, 31.6], [-6.67, 2.92, 46.86], [-0.84, 3.75, 47.04], [-0.84, 3.75, 44.44], [-0.01, 6.25, 44.37], [-3.34, 4.59, 41.83], [-0.84, 3.75, 41.83], [-0.84, 3.75, 39.26], [-1.67, 1.25, 39.26], [-3.34, 4.59, 36.69], [-0.84, 3.75, 36.69], [-0.79, 3.77, 34.11], [-3.28, 4.57, 34.14], [-3.19, 4.47, 31.63], [-0.7, 3.83, 31.35]], "largest_force_eV_per_A": 0.064}, "notes_on_the_results": {"warnings": ["Alone, the slab of TiNiSn has states deep in its gap, as a face that isn't fully reconstructed does. Its bare levels, the dipole and the work may therefore be far from a real surface's, and so may the line-up where the crystals hardly bond.", "The joined cell has next to no gap in r²SCAN, so the offsets depend on how the states there are filled."]}, "run_times": ["structure search with the learned potential PET-MAD and D3 (166 atoms): 201 s on 16 vCPUs (AMD EPYC).", "r²SCAN+rVV10 potentials and edges of a bulk crystal in our DFT code, 2 runs (2 to 3 atoms): 3 to 7 s each on 16 vCPUs (AMD EPYC).", "HSE06 band edges of a bulk crystal in our DFT code, 2 runs (2 to 3 atoms): 4 to 9 s each on 16 vCPUs (AMD EPYC, Intel Xeon).", "r²SCAN+rVV10 relaxation of a slab in our DFT code, 3 runs (70 to 166 atoms): 31 to 334 s each on 16 vCPUs (AMD EPYC).", "r²SCAN+rVV10 single point of a slab in our DFT code, 3 runs (70 to 166 atoms): 24 to 452 s each on 16 vCPUs (AMD EPYC)."]}